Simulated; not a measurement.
{"formula": "Sc3Ru2Cu", "space_group": "Cmmm", "property": "Bader charges", "method": {"name": "r²SCAN, with Bader's analysis of the density", "program": "our DFT code", "known_error": "In our tests on over 100 crystals, our DFT code's and VASP's mean charges of an element differed by 0.01 e in the median, and by about 0.3 e at most, in perchlorates, where our DFT code's match a calculation with all the electrons."}, "notes": ["A Bader charge is not an oxidation state: in a salt it's usually smaller, and in an alloy it also counts how the atoms share the space.", "Our own script averages the atoms' charges, and gives any maximum of the density on a bond between two like atoms of a non-metal or metalloid to those atoms.", "Electrons between the atoms, as in an electride, count as an atom's unless the density has a maximum there."], "values": {"mean_charges_e": {"Sc": 1.49, "Ru": -1.66, "Cu": -1.16}, "mean_basin_volumes_Å3": {"Sc": 10.4, "Ru": 23.7, "Cu": 20.0}}, "structure": {"cell": {"a": 4.526, "b": 13.454, "c": 3.244}, "sites": [["Sc", "2a", 0, 0, 0], ["Sc", "4i", 0, 0.3285, 0], ["Ru", "4j", 0, 0.1638, 0.5], ["Cu", "2c", 0.5, 0, 0.5]], "relaxed_in": "r²SCAN", "starting_structure": "a guess, made by putting other elements into another crystal's structure, and relaxing or resizing it with learned potentials"}, "ground_state": {"method": "r²SCAN", "program": "our DFT code", "energy_above_hull_meV_per_atom": 3, "magnetic_order": "none"}, "run_times": {"this_property": ["Our DFT code, r²SCAN single point with Bader charges (6 atoms, 936 k-points): 31 s on 4 vCPUs (Intel Xeon)."]}}